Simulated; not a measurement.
{"formula": "VPd3Pt4", "space_group": "C2/m", "property": "magnetocrystalline anisotropy and orbital moments", "method": {"name": "r²SCAN with spin–orbit coupling, in the projected form, by second variation, summed by tetrahedra", "program": "dft", "known_error": "On 20 ferromagnetic metals in our tests, given their measured structures and orders, it had the measured easy direction for 16 and the anisotropy constant within a factor of two for 10, but another order can reverse its sign. r²SCAN has no unique form for spins that can tilt. On 60 random magnets with small cells, in the DFT code but with smearing, older PAW data and coarser k-meshes, the spin–orbit part in its multicollinear form, which we trust less, differed from the projected form's by a median of 21%, and had the other sign for 6. In the projected form, second variation came within 10% of self-consistent runs for 56 of the 58 of those that had both."}, "notes": ["With so heavy an element, second variation can be a third off a self-consistent result.", "The anisotropy is for 0 K, and includes the dipolar energy. We haven't tested the orbital moments against measurements.", "An element's sites are numbered as they come in the structure."], "caution": "The crystal's structure or ground state is in some doubt; see the notes after the results.", "values": {"anisotropy_constant_MJ_per_m3": 0.19, "anisotropy_energy_meV_per_magnetic_atom": 0.14, "easy_axis": "[−0.07 1 0.11]", "hard_axis": "[−0.14 −0.69 1]", "direction_is_clear_of_the_k_point_error": true, "orbital_moments_μB": {"spins along [−0.07 1 0.11]": {"V": 0.037, "Pd2": 0.003, "Pt1": 0.014, "Pt2": 0.007}, "spins along [1 0.18 0.66]": {"V": 0.025, "Pd2": 0.0, "Pt1": 0.003, "Pt2": 0.006}}}, "structure": {"cell": {"a": 8.742, "b": 3.862, "c": 7.81, "beta": 116.5}, "sites": [["V", "2a", 0, 0, 0], ["Pd", "2c", 0, 0, 0.5], ["Pd", "4i", 0.4991, 0, 0.7581], ["Pt", "4i", 0.2482, 0, 0.3697], ["Pt", "4i", 0.2539, 0, 0.8795]], "relaxed_in": "r²SCAN", "starting_structure": "a guess, made by putting other elements into another crystal's structure, and relaxing or resizing it with learned potentials"}, "ground_state": {"method": "r²SCAN", "program": "dft", "energy_above_hull_meV_per_atom": 1, "magnetic_order": "antiferromagnetic", "kind_of_order_is_decided_in_this_method": false}, "notes_on_the_results": {"notes": ["In the calculated order, spins are opposed in all of the V–V pairs at 3.86 Å and in half at 4.78 Å. The real crystal's pattern can be another.", "Spin–orbit coupling is added to the collinear state by second variation. In r²SCAN the spin moments within atomic spheres are V ±0.67 μB.", "The easiest direction is [−0.07 1 0.11]. Spins along [1 0.18 0.66] cost 0.142 meV per magnetic atom more, and along [−0.14 −0.69 1], the hardest, 0.300. The barrier between the first two is K = 0.193 MJ/m³, to within about 0.046 from the k-points and how they are summed. The order has less symmetry than the crystal, and this is for the domain whose spins are reversed by the shortest step along [110] and kept by that along [1 −1 0].", "In meV per magnetic atom, the energy along [1 0.18 0.66] less that along [−0.07 1 0.11] is made of +0.190 from spin–orbit coupling in second variation with smearing, −0.047 from removing the smearing and −0.001 from the dipolar fields between the atoms (without a sample's shape). Half the change in each element's spin–orbit energy is V −0.028, Pd −0.019, Pt +0.355. That splits what two elements cause together equally between them, and would add up to the first part if second order were exact. Here the shares add up to +0.308, which is far from it, so they are at best a rough guide to which element causes the anisotropy.", "Orbital moments are means over a site's atoms, projected on orthogonalised (Löwdin) atomic orbitals, in second variation, and positive where parallel to the atom's spin.", "The dipolar part is summed over the spin density of the run without spin–orbit coupling. It leaves out each atom's field on itself, taking an atom to be all the points that lie nearest to it.", "In its projected form, r²SCAN sees the spin density only along the direction that is being tested, so a tilt of the spins away from that direction has no exchange field.", "By the DFT code's own check, second variation's spin–orbit part may be off even in sign, through terms of higher order in the coupling or too coarse a k-mesh.", "The finest k-mesh has 1,280 points. The directions' energies are summed on it by tetrahedra, which have no smearing but converge more slowly with the k-mesh. The density, the spin and orbital moments and the elements' shares have a Gaussian smearing of 0.1 eV. The PAW data and the cutoff, of 627 eV, are the defaults of the DFT code.", "The remaining notes are on the crystal's structure and ground state.", "The magnetic order is undecided, since the lowest states are too close to rank with confidence. DFT often gives a metal weak moments that the real one lacks, so this one's may not be real."]}, "run_times": {"this_property": ["r²SCAN single point (16 atoms, 160 k-points, spin-polarised): 74 s on 16 vCPUs (Intel Xeon).", "NumPy and SciPy, dipolar sum over the spin density: 5 s on 16 vCPUs (Intel Xeon).", "r²SCAN single point with force-theorem magnetic anisotropy, continued from the converged state (16 atoms, 160 k-points, 1,280-point k-mesh for the non-self-consistent bands, spin-polarised): 12 min on 16 vCPUs (Intel Xeon).", "Together these used 3.7 vCPU-hours."]}}